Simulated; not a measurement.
{"formula": "K2PS5", "space_group": "P-1", "property": "band gap", "method": {"name": "HSE06, without phonons or spin–orbit coupling, but for the values that name the coupling", "program": "dft", "known_error": "In our tests on 150 semiconductors to which it gave 1 to 4 eV, HSE06 missed the measured gap by 0.3 eV on average, and was up to about 1 eV too narrow in ionic ones."}, "notes": ["Coordinates of k are in the reciprocal axes of the conventional cell."], "structure": {"cell": {"a": 6.747, "b": 6.804, "c": 9.197, "alpha": 88.17, "beta": 87.66, "gamma": 84.27}, "sites": [["K", "2i", 0.2034, 0.361, 0.3719], ["K", "2i", 0.2361, 0.7808, 0.9798], ["P", "2i", 0.2325, 0.3011, 0.7887], ["S", "2i", 0.0016, 0.1851, 0.7059], ["S", "2i", 0.2408, 0.2896, 0.0085], ["S", "2i", 0.2946, 0.5523, 0.6851], ["S", "2i", 0.4067, 0.905, 0.4475], ["S", "2i", 0.4919, 0.0839, 0.7618]], "relaxed_in": "r²SCAN+rVV10", "starting_structure": "a guess, made by putting other elements into another crystal's structure, and relaxing or resizing it with learned potentials"}, "values": {"band_gap_eV": 3.07, "gap_type": "direct", "valence_top_at": "zone-boundary point k = (0, 0, 0.5)", "conduction_bottom_at": "zone-boundary point k = (0, 0, 0.5)", "least_direct_gap_eV": 3.07, "band_gap_with_spin_orbit_eV": 3.07}, "ground_state": {"method": "r²SCAN+rVV10", "program": "dft", "energy_above_hull_meV_per_atom": 0, "band_gap_eV": 2.32, "magnetic_order": "none"}, "notes_on_the_results": {"notes": ["Spin–orbit coupling doesn't change the gap in r²SCAN on this structure, and so is taken not to change HSE06's."]}, "run_times": {"this_property": ["HSE06 single point with band energies (16 atoms, 24 k-points, bands at 5 k-points): 14 s on 16 vCPUs (AMD EPYC).", "r²SCAN single point (16 atoms, 24 k-points): 17 s on 4 vCPUs (Intel Xeon).", "r²SCAN single point (16 atoms, 96 k-points): 9 s on 16 vCPUs (Intel Xeon).", "r²SCAN single point with band energies (16 atoms, 24 k-points, bands at 113 k-points): 12 s on 16 vCPUs (Intel Xeon).", "r²SCAN single point with band energies (16 atoms, 24 k-points, bands at 7 k-points): 14 s on 4 vCPUs (Intel Xeon).", "r²SCAN+SOC single point with band energies (16 atoms, 24 k-points, with a search for the band edges over many further k-points): 22 s on 16 vCPUs (Intel Xeon).", "Together these used 17 vCPU-minutes.", "Of these, the runs added for a study of the band edges with spin–orbit coupling (methods run: r²SCAN, r²SCAN+SOC) used 14 vCPU-minutes.", "A calculation may also rest on runs that weren't added for it."]}}